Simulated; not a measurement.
{"material": "R3m CsGeI₃(11-20) on Ia-3 In₂O₃(110)", "family": "junctions of semiconductors and insulators", "design": {"substrate": "In2O3", "film": "CsGeI3", "fit": 1}, "method": "One abrupt interface between two stoichiometric slabs in vacuum, at 0 K, with the film strained to the substrate. Indices are on the axes of each space group's standard setting. Each crystal was relaxed beforehand in r²SCAN+rVV10 in VASP. The learned potential PET-MAD ranked its faces and endings, and with D3 chose the arrangement, and but for magnetic metals and some other magnets set the film's thinning and inner displacements and each slab's far face, which DFT holds as they are. r²SCAN+rVV10 in our DFT code (PAW, 480 eV, dipole correction) relaxed up to 6 Å on each side of the interface, and the same atoms of each slab alone, for up to three pairs of endings. The values are those of the pair with the highest work of separation less the cost of its two cuts, which is the potential's less what the bare slabs gain in DFT. Band edges are those of the unstrained bulk crystals in HSE06, plus any spin–orbit shift from r²SCAN in VASP, lined up by the atoms' potentials in each slab's middle, and followed to the interface along any field there.", "check_against_measurements": {"summary": "The valence offsets were compared with published measurements on 103 pairs, whatever face was measured, and the conduction offsets on 40, many of them derived from measured gaps. They were 0.91 and 0.93 eV off (root mean square). Half of the valence offsets were within 0.38 eV, but 19 missed by over 1 eV, and the worst by 3.9 eV. Sorted afterwards, those with a face that is said to be made neutral by a partly filled plane, or with a warning of a field, did no better than predicting no change, and those with a gap of over 6 eV were about 1.2 eV off. The work and the dipole are unchecked. About a fifth of the library was added after this comparison: most of its magnets, ordered alloys and semimetals, every crystal of over 24 atoms, and those with Pr, Nd or a noble gas.", "properties": {"valence offset": {"bar": "missed, with a mean error in a change of 0.92 eV, against a bar of 0.35 and 1.76 for predicting no change", "least_change_taken_as_resolved": "0.95 eV"}, "conduction offset": {"bar": "missed, with a mean error in a change of 0.70 eV, against a bar of 0.35 and 1.42 for predicting no change", "least_change_taken_as_resolved": "0.95 eV"}}}, "warnings": ["Only those faces of In₂O₃ that have small cells were tried, so it may have one of lower energy.", "Nothing tests how far the two crystals would react in time, or whether this interface could be grown. Other faces, endings or oxygen contents can give very different values."], "caution": "Some of these results are doubtful; see the notes after them.", "substrate": {"formula": "In2O3", "space_group": "Ia-3", "lattice_lengths_A": [10.15, 10.15, 10.15], "face": "(110)", "cells_in_the_ending": 1, "outer_planes_before_relaxing": "InO₃, In₃O₂ at 0.4 Å, O at 0.6 Å, In₃O₃ at 2.0 Å", "on_the_relaxed_bare_face": "each element's outermost atom lies at a depth of 0.0 Å for O and 0.3 Å for In", "hse06_gap_eV": 2.6, "r2scan_rvv10_gap_without_spin_orbit_coupling_eV": 1.61, "spin_orbit_coupling_included": true, "bare_ionisation_energy_eV": 7.15, "bare_electron_affinity_eV": 4.55}, "film": {"formula": "CsGeI3", "space_group": "R3m", "lattice_lengths_A": [8.339, 8.339, 10.515], "face": "(11-20)", "cells_in_the_ending": 1, "outer_planes_before_relaxing": "I, CsGeI at 2.1 Å (the cut goes through a plane of I₂, and leaves it partly filled, with I)", "on_the_relaxed_bare_face": "each element's outermost atom lies at a depth of 0.0 Å for I, 1.6 Å for Ge and 2.2 Å for Cs", "note": "The lattice lengths are the unstrained crystal's, and the bare levels the strained film's.", "hse06_gap_eV": 1.07, "r2scan_rvv10_gap_without_spin_orbit_coupling_eV": 0.84, "spin_orbit_coupling_included": true, "bare_ionisation_energy_eV": 5.2, "bare_electron_affinity_eV": 4.13}, "fit": "3 cells of CsGeI₃(11-20) on 2 of In₂O₃(110), with [0001] along [001], in 145.7 Å² and 330 atoms; the film is strained by −0.6% and −3.5% in the plane and +1.6% along its normal", "values": {"valence_offset_eV": 2.95, "conduction_offset_eV": 1.41, "work_of_separation_J_per_m2": 0.64, "shortest_distance_across_A": 1.8, "interface_dipole_eV": 1.0, "alignment": "a broken gap (type III), with the lower conduction edge in In₂O₃ and the higher valence edge in CsGeI₃"}, "standard_errors": {"valence_offset_eV": 0.2, "conduction_offset_eV": 0.2, "interface_dipole_eV": 0.2}, "definitions": {"valence_offset_eV": "The film's valence edge less the substrate's.", "conduction_offset_eV": "The film's conduction edge less the substrate's.", "work_of_separation_J_per_m2": "The energy to part the interface into two relaxed slabs, with the film still strained.", "shortest_distance_across_A": "The shortest distance between an atom of the substrate and one of the film.", "interface_dipole_eV": "How far joining raises the film's levels against the substrate's, from where a common vacuum level puts them.", "standard_errors": "Rough allowances for tied endings, a field in a slab, charge in r²SCAN's bands or a semimetal's gap on the k-mesh. They aren't statistical, and leave out the method's own error."}, "search": ["the learned potential PET-MAD, with D3's dispersion, relaxed 64 placings of 2 pairs of endings, and has a work of separation of 0.63 J/m² for this one", "In₂O₃ ends, before relaxing and in one cell of its face, in InO₃, In₃O₂ at 0.4 Å, O at 0.6 Å, In₃O₃ at 2.0 Å", "CsGeI₃ ends, before relaxing and in one cell of its face, in I, CsGeI at 2.1 Å (the cut goes through a plane of I₂, and leaves it partly filled, with I)"], "other_endings": [], "bonding": "shortest distance across 1.80 Å (Ge–O, the film's atom first); contacts within 1.17 times their covalent radii and 0.7 Å of both atoms' shortest: Ge–O 1.4 per nm² at 1.80–1.81 Å, I–In 3.4 per nm² at 2.77–3.09 Å", "structure": {"cell_A": [[5.86, 8.288, 0.0], [-11.721, 8.288, 0.0], [0.0, 0.0, 60.48]], "symbols": "In O O O In In O O O In O O In O In In O In O O In O O O In In O O O In O O In O In In O In O O In O O O In In O O O In O O In O In In O In O O In O O O In In O O O In O O In O In In O In O O In O O O In In O O O In O O In O In In O In O O In O O O In In O O O In O O In O In In O In O O In O O O In In O O O In O O In O In In O In O O In O O O In In O O O In O O In O In In O In O O In O O O In In O O O In O O In O In In O In O O In O O O In In O O O In O O In O In In O In O O In O O O In In O O O In O O In O In In O In O O In O O O In In O O O In O O In O In In O In O O I Cs Ge I I I Cs Ge I I I Cs Ge I I I Cs Ge I I I Cs Ge I I I Cs Ge I I I Cs Ge I I I Cs Ge I I I Cs Ge I I I Cs Ge I I I Cs Ge I I I Cs Ge I I I Cs Ge I I I Cs Ge I I I Cs Ge I I I Cs Ge I I I Cs Ge I I I Cs Ge I I", "substrate_atoms": 240, "positions_from_the_learned_potential_A": [[-6.92, 11.37, 6.99], [0.32, 7.02, 6.76], [0.9, 1.31, 6.77], [-6.3, 9.34, 6.87], [-4.18, 9.59, 7.07], [1.69, 5.52, 7.04], [5.0, 7.52, 7.06], [-4.88, 11.67, 7.02], [-8.06, 13.13, 6.94], [-1.68, 7.5, 7.21], [0.86, 4.15, 8.35], [-8.12, 10.61, 8.51], [-7.51, 8.44, 8.39], [-5.17, 14.15, 8.64], [1.47, 2.08, 8.69], [-7.3, 14.52, 8.63], [2.29, 6.6, 8.78], [-1.25, 4.02, 8.94], [-3.59, 10.19, 9.07], [-9.59, 8.3, 9.04], [1.68, 5.04, 10.27], [5.02, 7.53, 10.33], [-6.72, 9.05, 10.33], [-7.83, 13.24, 10.35], [-7.52, 11.12, 10.54], [-1.66, 6.98, 10.5], [-5.44, 11.55, 10.6], [1.97, 2.92, 10.66], [-0.42, 5.16, 10.65], [-4.61, 9.46, 10.76], [-0.69, 8.17, 11.96], [1.97, 6.18, 12.03], [4.2, 6.35, 12.05], [-0.43, 2.22, 12.22], [-1.47, 4.14, 12.29], [-7.33, 8.29, 12.29], [-5.43, 14.35, 12.35], [-10.06, 10.22, 12.53], [-7.83, 10.39, 12.55], [-5.17, 8.4, 12.61], [-1.27, 7.11, 13.84], [-5.43, 11.42, 13.92], [-7.83, 13.67, 13.92], [-0.43, 5.05, 13.98], [1.66, 5.46, 14.08], [-4.2, 9.6, 14.08], [1.97, 3.35, 14.18], [0.85, 7.53, 14.24], [-10.87, 9.04, 14.24], [-7.52, 11.53, 14.32], [3.78, 8.29, 15.55], [-2.24, 6.44, 15.62], [-4.59, 12.57, 15.63], [-8.1, 10.02, 15.81], [4.4, 6.22, 15.88], [1.47, 2.07, 15.88], [-0.69, 2.41, 15.94], [1.66, 8.15, 16.12], [2.24, 5.99, 16.13], [-6.71, 12.43, 16.2], [-4.2, 9.18, 17.43], [2.08, 3.39, 17.51], [-0.85, 4.9, 17.51], [-10.76, 9.08, 17.57], [-1.66, 6.97, 17.67], [-7.52, 11.12, 17.67], [0.43, 7.38, 17.77], [4.9, 7.04, 17.83], [-6.29, 9.3, 17.83], [1.27, 5.32, 17.91], [-6.55, 12.32, 19.14], [-3.89, 10.32, 19.2], [1.27, 2.21, 19.22], [2.5, 6.37, 19.4], [-7.33, 8.29, 19.46], [-1.47, 4.14, 19.46], [-8.36, 10.21, 19.53], [-7.13, 14.36, 19.7], [-1.97, 6.25, 19.72], [0.69, 4.26, 19.79], [-7.13, 11.26, 21.02], [0.43, 7.27, 21.09], [-10.76, 9.53, 21.1], [-6.29, 9.19, 21.16], [-4.2, 9.6, 21.26], [1.66, 5.46, 21.26], [4.9, 7.49, 21.36], [-5.01, 11.68, 21.42], [-7.94, 13.19, 21.42], [-1.66, 7.39, 21.5], [0.84, 4.14, 22.69], [-8.1, 10.55, 22.79], [-7.52, 8.42, 22.8], [-5.15, 14.18, 23.04], [-10.27, 10.34, 23.02], [-7.3, 14.51, 23.01], [2.25, 6.58, 23.1], [-1.25, 4.0, 23.25], [-3.6, 10.14, 23.32], [-9.64, 8.27, 23.42], [1.7, 5.03, 24.53], [5.01, 7.57, 24.67], [-6.64, 9.03, 24.68], [-7.82, 13.2, 24.64], [-7.53, 11.1, 24.83], [-1.65, 6.96, 24.91], [-5.42, 11.48, 24.92], [1.94, 2.92, 24.91], [-0.38, 5.19, 24.96], [-4.56, 9.47, 25.1], [-0.61, 8.17, 26.36], [2.03, 6.09, 26.34], [4.12, 6.39, 26.26], [-0.41, 2.32, 26.66], [-1.37, 4.15, 26.5], [1.46, 8.11, 26.38], [-5.65, 14.16, 26.66], [-10.03, 10.22, 26.72], [-7.9, 10.37, 26.81], [-5.16, 8.42, 27.07], [-3.99, 3.09, 6.99], [-8.47, 7.02, 6.76], [-2.03, 9.59, 6.77], [2.49, 9.34, 6.87], [-1.24, 1.3, 7.07], [-7.1, 5.52, 7.04], [-3.79, 7.52, 7.06], [-1.95, 3.38, 7.02], [-5.13, 4.84, 6.94], [-10.47, 7.5, 7.21], [-2.07, 12.43, 8.35], [0.67, 10.61, 8.51], [1.28, 8.44, 8.39], [-2.24, 5.87, 8.64], [-1.46, 10.37, 8.69], [-4.37, 6.23, 8.63], [-6.5, 6.6, 8.78], [-4.18, 12.31, 8.94], [-0.66, 1.9, 9.07], [-0.8, 8.3, 9.04], [-7.11, 5.04, 10.27], [-3.77, 7.53, 10.33], [2.07, 9.05, 10.33], [-4.9, 4.95, 10.35], [1.27, 11.12, 10.54], [-4.59, 15.26, 10.5], [-2.51, 3.26, 10.6], [-0.96, 11.21, 10.66], [-3.35, 13.45, 10.65], [4.18, 9.46, 10.76], [-9.48, 8.17, 11.96], [-6.82, 6.18, 12.03], [-4.59, 6.35, 12.05], [-3.36, 10.51, 12.22], [-4.4, 12.43, 12.29], [1.47, 8.29, 12.29], [-2.5, 6.06, 12.35], [-1.27, 10.22, 12.53], [0.96, 10.39, 12.55], [3.62, 8.4, 12.61], [-10.06, 7.11, 13.84], [-2.5, 3.13, 13.92], [-4.9, 5.39, 13.92], [-3.36, 13.34, 13.98], [-7.13, 5.46, 14.08], [-1.27, 1.31, 14.08], [-0.96, 11.64, 14.18], [-7.94, 7.53, 14.24], [-2.08, 9.04, 14.24], [1.27, 11.53, 14.32], [-5.01, 8.29, 15.55], [-5.17, 14.73, 15.62], [-1.66, 4.28, 15.63], [0.69, 10.02, 15.81], [-4.4, 6.22, 15.88], [-1.47, 10.36, 15.88], [-3.62, 10.7, 15.94], [-7.13, 8.15, 16.12], [-6.55, 5.99, 16.13], [-3.78, 4.15, 16.2], [-1.27, 0.9, 17.43], [-0.85, 11.67, 17.51], [-3.78, 13.19, 17.51], [-1.97, 9.08, 17.57], [-4.59, 15.26, 17.67], [1.27, 11.12, 17.67], [-8.36, 7.38, 17.77], [-3.89, 7.04, 17.83], [2.5, 9.3, 17.83], [-1.66, 13.61, 17.91], [-3.62, 4.03, 19.14], [-0.96, 2.04, 19.2], [-1.66, 10.5, 19.22], [-6.29, 6.37, 19.4], [1.47, 8.29, 19.46], [-4.4, 12.43, 19.46], [0.43, 10.21, 19.53], [-4.2, 6.08, 19.7], [-4.9, 14.54, 19.72], [-2.24, 12.54, 19.79], [1.66, 11.26, 21.02], [-8.36, 7.27, 21.09], [-1.97, 9.53, 21.1], [2.5, 9.19, 21.16], [-1.27, 1.31, 21.26], [-7.13, 5.46, 21.26], [-3.89, 7.49, 21.36], [-2.08, 3.39, 21.42], [-5.01, 4.9, 21.42], [-10.45, 7.39, 21.5], [-2.08, 12.45, 22.78], [0.66, 10.59, 22.77], [1.25, 8.43, 22.77], [-2.24, 5.88, 23.02], [-1.47, 10.36, 23.03], [-4.39, 6.22, 23.03], [-6.53, 6.55, 23.1], [-4.2, 12.31, 23.27], [-0.7, 1.86, 23.35], [-0.86, 8.29, 23.41], [-7.14, 5.1, 24.63], [-3.77, 7.53, 24.77], [2.07, 9.11, 24.62], [-4.91, 4.92, 24.71], [1.29, 11.13, 24.77], [-4.63, 15.27, 24.96], [-2.49, 3.21, 24.95], [-0.9, 11.2, 25.02], [-3.37, 13.46, 25.09], [-1.64, 1.19, 25.2], [-9.59, 8.19, 26.44], [-6.74, 6.31, 26.32], [-4.61, 6.3, 26.35], [-3.35, 10.5, 26.61], [-4.49, 12.42, 26.56], [-7.45, 8.28, 26.56], [-2.53, 5.83, 26.64], [-1.32, 10.08, 26.72], [0.98, 10.43, 26.97], [3.46, 8.35, 26.96], [1.54, 8.58, 53.72], [-1.43, 1.67, 51.51], [1.57, 6.39, 52.11], [-1.52, 5.83, 52.06], [1.46, 7.77, 49.72], [-4.37, 3.73, 49.73], [-1.49, 5.81, 47.62], [1.61, 10.2, 47.63], [-1.49, 1.6, 47.62], [-4.44, 3.72, 45.54], [1.41, 7.87, 45.47], [-1.49, 1.67, 43.39], [1.61, 6.06, 43.4], [-1.49, 5.75, 43.39], [1.42, 7.86, 41.3], [-4.45, 3.73, 41.23], [-1.49, 5.81, 39.15], [1.61, 10.2, 39.16], [-1.49, 1.6, 39.15], [-4.44, 3.72, 37.07], [1.41, 7.87, 37.0], [-1.49, 1.67, 34.92], [1.61, 6.06, 34.92], [-1.49, 5.75, 34.91], [1.47, 7.87, 32.81], [-4.46, 3.66, 32.9], [-1.49, 5.82, 31.14], [1.6, 10.63, 28.66], [-1.33, 1.89, 30.66], [-4.67, 5.14, 29.07], [-10.18, 8.58, 53.72], [-7.29, 9.96, 51.51], [-4.29, 14.68, 52.11], [-7.38, 14.12, 52.06], [-10.26, 7.77, 49.72], [1.49, 3.73, 49.73], [-7.35, 14.1, 47.62], [-10.11, 10.2, 47.63], [-7.35, 9.89, 47.62], [1.42, 3.72, 45.54], [-10.31, 7.87, 45.47], [-7.35, 9.95, 43.39], [-4.25, 14.35, 43.4], [-7.35, 14.03, 43.39], [-10.3, 7.86, 41.3], [1.41, 3.73, 41.23], [-7.35, 14.1, 39.15], [-10.11, 10.2, 39.16], [-7.35, 9.89, 39.15], [1.42, 3.72, 37.07], [-10.31, 7.87, 37.0], [-7.35, 9.95, 34.92], [-4.25, 14.35, 34.92], [-7.35, 14.03, 34.91], [-10.22, 7.86, 32.68], [1.69, 3.62, 32.77], [4.42, 6.38, 30.38], [1.37, 1.96, 30.64], [-7.25, 8.54, 29.69], [1.51, 4.17, 28.8], [-4.32, 8.58, 53.72], [-1.43, 9.96, 51.51], [-4.29, 6.39, 52.11], [-7.38, 5.83, 52.06], [-4.4, 7.77, 49.72], [-4.37, 12.01, 49.73], [-7.35, 5.81, 47.62], [-4.25, 10.2, 47.63], [-1.49, 9.89, 47.62], [-4.44, 12.01, 45.54], [-4.45, 7.87, 45.47], [-1.49, 9.95, 43.39], [-4.25, 6.06, 43.4], [-7.35, 5.75, 43.39], [-4.44, 7.86, 41.3], [-4.45, 12.01, 41.23], [-7.35, 5.81, 39.15], [-4.25, 10.2, 39.16], [-1.49, 9.89, 39.15], [-4.44, 12.01, 37.07], [-4.45, 7.87, 37.0], [-1.49, 9.95, 34.92], [-4.25, 6.06, 34.92], [-7.35, 5.75, 34.91], [-4.34, 7.89, 32.83], [-4.54, 11.89, 33.11], [-1.79, 13.49, 31.28], [-4.62, 8.93, 28.71], [-1.03, 9.93, 29.62], [-4.95, 11.88, 29.26]], "relaxed_positions_A": [[-6.92, 11.37, 6.99], [0.32, 7.02, 6.76], [0.9, 1.31, 6.77], [-6.3, 9.34, 6.87], [-4.18, 9.59, 7.07], [1.69, 5.52, 7.04], [5.0, 7.52, 7.06], [-4.88, 11.67, 7.02], [-8.06, 13.13, 6.94], [-1.68, 7.5, 7.21], [0.86, 4.15, 8.35], [-8.12, 10.61, 8.51], [-7.51, 8.44, 8.39], [-5.17, 14.15, 8.64], [1.47, 2.08, 8.69], [-7.3, 14.52, 8.63], [2.29, 6.6, 8.78], [-1.25, 4.02, 8.94], [-3.59, 10.19, 9.07], [-9.59, 8.3, 9.04], [1.68, 5.04, 10.27], [5.02, 7.53, 10.33], [-6.72, 9.05, 10.33], [-7.83, 13.24, 10.35], [-7.52, 11.12, 10.54], [-1.66, 6.98, 10.5], [-5.44, 11.55, 10.6], [1.97, 2.92, 10.66], [-0.42, 5.16, 10.65], [-4.61, 9.46, 10.76], [-0.69, 8.17, 11.96], [1.97, 6.18, 12.03], [4.2, 6.35, 12.05], [-0.43, 2.22, 12.22], [-1.47, 4.14, 12.29], [-7.33, 8.29, 12.29], [-5.43, 14.35, 12.35], [-10.06, 10.22, 12.53], [-7.83, 10.39, 12.55], [-5.17, 8.4, 12.61], [-1.27, 7.11, 13.84], [-5.43, 11.42, 13.92], [-7.83, 13.67, 13.92], [-0.43, 5.05, 13.98], [1.66, 5.46, 14.08], [-4.2, 9.6, 14.08], [1.97, 3.35, 14.18], [0.85, 7.53, 14.24], [-10.87, 9.04, 14.24], [-7.52, 11.53, 14.32], [3.78, 8.29, 15.55], [-2.24, 6.44, 15.62], [-4.59, 12.57, 15.63], [-8.1, 10.02, 15.81], [4.4, 6.22, 15.88], [1.47, 2.07, 15.88], [-0.69, 2.41, 15.94], [1.66, 8.15, 16.12], [2.24, 5.99, 16.13], [-6.71, 12.43, 16.2], [-4.2, 9.18, 17.43], [2.08, 3.39, 17.51], [-0.85, 4.9, 17.51], [-10.76, 9.08, 17.57], [-1.66, 6.97, 17.67], [-7.52, 11.12, 17.67], [0.43, 7.38, 17.77], [4.9, 7.04, 17.83], [-6.29, 9.3, 17.83], [1.27, 5.32, 17.91], [-6.55, 12.32, 19.14], [-3.89, 10.32, 19.2], [1.27, 2.21, 19.22], [2.5, 6.37, 19.4], [-7.33, 8.29, 19.46], [-1.47, 4.14, 19.46], [-8.36, 10.21, 19.53], [-7.13, 14.36, 19.7], [-1.97, 6.25, 19.72], [0.69, 4.26, 19.79], [-7.13, 11.26, 21.02], [0.43, 7.27, 21.09], [-10.76, 9.53, 21.1], [-6.29, 9.19, 21.16], [-4.2, 9.6, 21.26], [1.66, 5.46, 21.26], [4.9, 7.49, 21.36], [-5.01, 11.68, 21.42], [-7.94, 13.19, 21.42], [-1.66, 7.39, 21.5], [0.85, 4.14, 22.68], [-8.1, 10.56, 22.78], [-7.52, 8.42, 22.81], [-5.15, 14.18, 23.01], [-10.27, 10.33, 23.03], [-7.3, 14.51, 23.03], [2.26, 6.58, 23.08], [-1.25, 4.0, 23.26], [-3.6, 10.14, 23.31], [-9.64, 8.27, 23.41], [1.72, 5.03, 24.53], [5.0, 7.58, 24.65], [-6.65, 9.03, 24.67], [-7.81, 13.2, 24.64], [-7.52, 11.11, 24.83], [-1.66, 6.95, 24.91], [-5.42, 11.49, 24.91], [1.95, 2.93, 24.9], [-0.37, 5.19, 24.94], [-4.57, 9.47, 25.1], [-0.62, 8.17, 26.33], [2.04, 6.13, 26.29], [4.14, 6.42, 26.28], [-0.4, 2.3, 26.59], [-1.3, 4.16, 26.51], [1.46, 8.13, 26.39], [-5.63, 14.16, 26.6], [-10.03, 10.25, 26.74], [-7.91, 10.39, 26.81], [-5.17, 8.46, 27.08], [-3.99, 3.09, 6.99], [-8.47, 7.02, 6.76], [-2.03, 9.59, 6.77], [2.49, 9.34, 6.87], [-1.24, 1.3, 7.07], [-7.1, 5.52, 7.04], [-3.79, 7.52, 7.06], [-1.95, 3.38, 7.02], [-5.13, 4.84, 6.94], [-10.47, 7.5, 7.21], [-2.07, 12.43, 8.35], [0.67, 10.61, 8.51], [1.28, 8.44, 8.39], [-2.24, 5.87, 8.64], [-1.46, 10.37, 8.69], [-4.37, 6.23, 8.63], [-6.5, 6.6, 8.78], [-4.18, 12.31, 8.94], [-0.66, 1.9, 9.07], [-0.8, 8.3, 9.04], [-7.11, 5.04, 10.27], [-3.77, 7.53, 10.33], [2.07, 9.05, 10.33], [-4.9, 4.95, 10.35], [1.27, 11.12, 10.54], [-4.59, 15.26, 10.5], [-2.51, 3.26, 10.6], [-0.96, 11.21, 10.66], [-3.35, 13.45, 10.65], [4.18, 9.46, 10.76], [-9.48, 8.17, 11.96], [-6.82, 6.18, 12.03], [-4.59, 6.35, 12.05], [-3.36, 10.51, 12.22], [-4.4, 12.43, 12.29], [1.47, 8.29, 12.29], [-2.5, 6.06, 12.35], [-1.27, 10.22, 12.53], [0.96, 10.39, 12.55], [3.62, 8.4, 12.61], [-10.06, 7.11, 13.84], [-2.5, 3.13, 13.92], [-4.9, 5.39, 13.92], [-3.36, 13.34, 13.98], [-7.13, 5.46, 14.08], [-1.27, 1.31, 14.08], [-0.96, 11.64, 14.18], [-7.94, 7.53, 14.24], [-2.08, 9.04, 14.24], [1.27, 11.53, 14.32], [-5.01, 8.29, 15.55], [-5.17, 14.73, 15.62], [-1.66, 4.28, 15.63], [0.69, 10.02, 15.81], [-4.4, 6.22, 15.88], [-1.47, 10.36, 15.88], [-3.62, 10.7, 15.94], [-7.13, 8.15, 16.12], [-6.55, 5.99, 16.13], [-3.78, 4.15, 16.2], [-1.27, 0.9, 17.43], [-0.85, 11.67, 17.51], [-3.78, 13.19, 17.51], [-1.97, 9.08, 17.57], [-4.59, 15.26, 17.67], [1.27, 11.12, 17.67], [-8.36, 7.38, 17.77], [-3.89, 7.04, 17.83], [2.5, 9.3, 17.83], [-1.66, 13.61, 17.91], [-3.62, 4.03, 19.14], [-0.96, 2.04, 19.2], [-1.66, 10.5, 19.22], [-6.29, 6.37, 19.4], [1.47, 8.29, 19.46], [-4.4, 12.43, 19.46], [0.43, 10.21, 19.53], [-4.2, 6.08, 19.7], [-4.9, 14.54, 19.72], [-2.24, 12.54, 19.79], [1.66, 11.26, 21.02], [-8.36, 7.27, 21.09], [-1.97, 9.53, 21.1], [2.5, 9.19, 21.16], [-1.27, 1.31, 21.26], [-7.13, 5.46, 21.26], [-3.89, 7.49, 21.36], [-2.08, 3.39, 21.42], [-5.01, 4.9, 21.42], [-10.45, 7.39, 21.5], [-2.07, 12.45, 22.77], [0.66, 10.59, 22.75], [1.25, 8.43, 22.78], [-2.25, 5.88, 23.01], [-1.47, 10.37, 23.04], [-4.39, 6.23, 23.04], [-6.54, 6.56, 23.09], [-4.19, 12.31, 23.28], [-0.71, 1.86, 23.33], [-0.87, 8.29, 23.4], [-7.13, 5.1, 24.63], [-3.78, 7.53, 24.76], [2.05, 9.12, 24.61], [-4.91, 4.93, 24.69], [1.3, 11.14, 24.77], [-4.63, 15.28, 24.96], [-2.48, 3.23, 24.96], [-0.88, 11.19, 25.02], [-3.35, 13.46, 25.07], [-1.64, 1.19, 25.19], [-9.58, 8.23, 26.41], [-6.72, 6.34, 26.3], [-4.59, 6.3, 26.36], [-3.33, 10.53, 26.54], [-4.47, 12.42, 26.55], [-7.45, 8.3, 26.58], [-2.52, 5.82, 26.61], [-1.32, 10.08, 26.72], [0.98, 10.4, 26.98], [3.47, 8.38, 26.94], [1.43, 8.58, 53.73], [-1.54, 1.67, 51.53], [1.46, 6.39, 52.12], [-1.63, 5.83, 52.07], [1.35, 7.77, 49.73], [-4.49, 3.72, 49.74], [-1.61, 5.81, 47.64], [1.5, 10.2, 47.65], [-1.6, 1.6, 47.64], [-4.56, 3.72, 45.55], [1.3, 7.87, 45.48], [-1.61, 1.67, 43.4], [1.5, 6.06, 43.41], [-1.6, 5.74, 43.4], [1.3, 7.86, 41.32], [-4.56, 3.72, 41.25], [-1.61, 5.81, 39.17], [1.5, 10.2, 39.17], [-1.6, 1.6, 39.16], [-4.56, 3.72, 37.08], [1.3, 7.87, 37.01], [-1.61, 1.67, 34.93], [1.5, 6.06, 34.94], [-1.6, 5.74, 34.93], [1.39, 7.87, 32.81], [-4.51, 3.63, 32.83], [-1.57, 5.76, 31.2], [1.57, 10.58, 28.68], [-1.4, 1.76, 30.74], [-4.7, 5.1, 29.03], [-10.29, 8.58, 53.73], [-7.4, 9.96, 51.53], [-4.4, 14.68, 52.12], [-7.49, 14.12, 52.07], [-10.37, 7.77, 49.73], [1.37, 3.72, 49.74], [-7.47, 14.1, 47.64], [-10.22, 10.2, 47.65], [-7.46, 9.89, 47.64], [1.3, 3.72, 45.55], [-10.42, 7.87, 45.48], [-7.47, 9.95, 43.4], [-4.36, 14.35, 43.41], [-7.46, 14.03, 43.4], [-10.42, 7.86, 41.32], [1.3, 3.72, 41.25], [-7.47, 14.1, 39.17], [-10.22, 10.2, 39.17], [-7.46, 9.89, 39.16], [1.3, 3.72, 37.08], [-10.42, 7.87, 37.01], [-7.47, 9.95, 34.93], [-4.36, 14.35, 34.94], [-7.46, 14.03, 34.93], [-10.21, 7.87, 32.65], [1.64, 3.6, 32.69], [4.35, 6.05, 31.04], [1.27, 1.84, 30.68], [-7.29, 8.51, 29.66], [1.26, 4.22, 28.73], [-4.43, 8.58, 53.73], [-1.54, 9.96, 51.53], [-4.4, 6.39, 52.12], [-7.49, 5.83, 52.07], [-4.51, 7.77, 49.73], [-4.49, 12.01, 49.74], [-7.47, 5.81, 47.64], [-4.36, 10.2, 47.65], [-1.6, 9.89, 47.64], [-4.56, 12.01, 45.55], [-4.56, 7.87, 45.48], [-1.61, 9.95, 43.4], [-4.36, 6.06, 43.41], [-7.46, 5.74, 43.4], [-4.56, 7.86, 41.32], [-4.56, 12.01, 41.25], [-7.47, 5.81, 39.17], [-4.36, 10.2, 39.17], [-1.6, 9.89, 39.16], [-4.56, 12.01, 37.08], [-4.56, 7.87, 37.01], [-1.61, 9.95, 34.93], [-4.36, 6.06, 34.94], [-7.46, 5.74, 34.93], [-4.41, 7.89, 32.82], [-4.69, 11.92, 33.02], [-1.79, 13.44, 31.29], [-4.66, 8.91, 28.74], [-1.09, 9.9, 29.61], [-4.96, 11.86, 29.22]], "largest_force_eV_per_A": 0.057}, "notes_on_the_results": {"warnings": ["CsGeI₃'s bare levels, and so the dipole, are those of its partly filled plane, and may be far from a real surface's. So may the line-up, where the crystals hardly bond.", "In r²SCAN's narrower gaps the two crystals' bands overlap, so charge that passes between them may make the offsets too small.", "The joined cell has rearranged, moving an atom of Ge in CsGeI₃ by 2.4 Å, and another search could end elsewhere.", "The crystals have begun to react or mix, and the values include that. These atoms have lost at least half of their shortest bonds to their own crystal, and are bonded to the other: 2 Ge of CsGeI₃ (from I to O) and 2 I of CsGeI₃ (from Ge to In)."]}, "run_times": ["structure search with the learned potential PET-MAD and D3 (330 atoms): 1,692 s on 16 vCPUs (AMD EPYC).", "r²SCAN+rVV10 potentials and edges of a bulk crystal in our DFT code, 2 runs (5 to 40 atoms): 18 to 42 s each on 16 vCPUs (AMD EPYC, Intel Xeon).", "HSE06 band edges of a bulk crystal in our DFT code (40 atoms): 15 s on 60 vCPUs (AMD EPYC).", "HSE06 band edges of a bulk crystal in our DFT code (5 atoms): 12 s on 16 vCPUs (AMD EPYC).", "r²SCAN+rVV10 relaxation of a slab in our DFT code (330 atoms): 757 s on 60 vCPUs (AMD EPYC).", "r²SCAN+rVV10 single point of a slab in our DFT code (330 atoms): 293 s on 60 vCPUs (AMD EPYC).", "r²SCAN+rVV10 relaxation of a slab in our DFT code, 2 runs (90 to 240 atoms): 135 to 242 s each on 16 vCPUs (AMD EPYC).", "r²SCAN+rVV10 single point of a slab in our DFT code, 2 runs (90 to 240 atoms): 127 to 141 s each on 16 vCPUs (AMD EPYC, Intel Xeon)."]}